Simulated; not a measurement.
{"series": "Core-level shifts of W in Hf₀.₅Zr₀.₅O₂ in hafnia's polar orthorhombic form, with Hf and Zr in alternate (001) planes", "what_changes": "its site, its partner and the charge", "about": "These values are gathered from the members' own records, and the series may have further members that aren't given here. A pair of members is compared in the methods that have both. The methods disagree on it if two put it in opposite orders, each by more than any stated margin, and it's otherwise too close to tell if one is within that margin. Signs are counted likewise. A percentage is null where the mean size is within the margin. Agreement between methods doesn't show that they're right.", "quantities": [{"quantity": "its W 4f shift, against the line of W_Hf(+2) in the same crystal, in eV", "methods_and_checks": ["Each is a ΔSCF shift in VASP, with a whole core hole, on r²SCAN's structure in a cell of 144 sites, and is positive for a higher binding energy. A small v is a vacancy. This method missed its lab check: r²SCAN's shifts of hosts' atoms were a mean 56% off those measured for the same bonds at surfaces, at interfaces and in films, mostly too large at charged defects and too small at neutral ones, and its shifts of guests were 89% off. That of Si–H in silicon had the wrong sign, and no metal's line was checked."], "members": [{"member": "Al_Hf–W_Hf(+1)", "note": "The W has 7 O at 1.84 to 2.24 Å.", "r²SCAN": -0.32, "HSE06": -0.34, "PBEsol": -0.3}, {"member": "Al_Zr–W_Hf(+1)", "note": "The W has 7 O at 1.85 to 2.24 Å.", "r²SCAN": -0.3, "HSE06": -0.32, "PBEsol": -0.29}, {"member": "C_O–W_Hf(-2)", "note": "The W has 1 C at 1.87 Å and 5 O at 2.10 to 2.21 Å. The site of O that holds C is of kind 2 of 4, which has 2 Hf at 2.13 to 2.25 Å and 2 Zr at 2.13 to 2.26 Å in the perfect crystal.", "r²SCAN": -4.57, "HSE06": -5.1, "PBEsol": -4.1}, {"member": "C_O–W_Hf(0)", "note": "The W has 1 C at 1.78 Å and 6 O at 2.03 to 2.44 Å. The site of O that holds C is of kind 3 of 4, which has 2 Hf at 2.04 to 2.13 Å and 1 Zr at 2.17 Å in the perfect crystal.", "r²SCAN": -2.9, "HSE06": -3.25, "PBEsol": -2.66}, {"member": "Ga_Hf–W_Hf(+1)", "note": "The W has 7 O at 1.84 to 2.23 Å.", "r²SCAN": -0.29, "HSE06": -0.31, "PBEsol": -0.28}, {"member": "La_Hf–W_Hf(+1)", "note": "The W has 7 O at 1.81 to 2.23 Å.", "r²SCAN": -0.17, "HSE06": -0.18, "PBEsol": -0.16}, {"member": "La_Zr–W_Hf(+1)", "note": "The W has 7 O at 1.84 to 2.28 Å.", "r²SCAN": -0.23, "HSE06": -0.24, "PBEsol": -0.22}, {"member": "Mg_Hf–W_Hf(0)", "note": "The W has 7 O at 1.79 to 2.22 Å.", "r²SCAN": -0.38, "HSE06": -0.41, "PBEsol": -0.37}, {"member": "N_O–W_Hf(+1)", "note": "The W has 1 N at 1.76 Å and 6 O at 1.99 to 2.36 Å. The site of O that holds N is of kind 3 of 4, which has 2 Hf at 2.04 to 2.13 Å and 1 Zr at 2.17 Å in the perfect crystal.", "r²SCAN": -1.28, "HSE06": -1.46, "PBEsol": -1.17}, {"member": "N_O–W_Hf(+3)", "note": "The W has 1 N at 1.86 Å and 6 O at 1.90 to 2.22 Å. The site of O that holds N is of kind 3 of 4, which has 2 Hf at 2.04 to 2.13 Å and 1 Zr at 2.17 Å in the perfect crystal.", "r²SCAN": -0.65, "HSE06": -0.76, "PBEsol": -0.59}, {"member": "Sc_Hf–W_Hf(+1)", "note": "The W has 7 O at 1.81 to 2.21 Å.", "r²SCAN": -0.18, "HSE06": -0.19, "PBEsol": -0.18}, {"member": "Si_Hf–W_Hf(+2)", "note": "The W has 7 O at 1.85 to 2.25 Å.", "r²SCAN": -0.25, "HSE06": -0.28, "PBEsol": -0.23}, {"member": "Sr_Hf–W_Hf(0)", "note": "The W has 7 O at 1.79 to 2.24 Å.", "r²SCAN": -0.33, "HSE06": -0.35, "PBEsol": -0.32}, {"member": "W_Hf–O_i(+2)", "note": "The W has 7 O at 1.86 to 2.14 Å. The site of O that holds O and O is of kind 4 of 4, which has 2 Zr at 2.04 to 2.16 Å and 1 Hf at 2.13 Å in the perfect crystal.", "r²SCAN": -0.08, "HSE06": -0.08, "PBEsol": -0.08}, {"member": "W_Hf–O_i(0)", "note": "The W has 7 O at 1.84 to 2.22 Å. The empty site of O is of kind 3 of 4, which has 2 Hf at 2.04 to 2.13 Å and 1 Zr at 2.17 Å in the perfect crystal.", "r²SCAN": -0.82, "HSE06": -0.85, "PBEsol": -0.79}, {"member": "W_Hf–Y_Hf(+1)", "note": "The W has 7 O at 1.82 to 2.20 Å.", "r²SCAN": -0.15, "HSE06": -0.16, "PBEsol": -0.15}, {"member": "W_Hf–Y_Zr(+1)", "note": "The W has 7 O at 1.84 to 2.24 Å.", "r²SCAN": -0.2, "HSE06": -0.2, "PBEsol": -0.2}, {"member": "W_Hf–v_Hf(-2)", "note": "The W has 7 O at 1.77 to 2.23 Å.", "r²SCAN": -0.67, "HSE06": -0.71, "PBEsol": -0.65}, {"member": "W_Hf–v_O(+2)", "note": "The W has 6 O at 1.85 to 2.19 Å. The empty site of O is of kind 2 of 4, which has 2 Hf at 2.13 to 2.25 Å and 2 Zr at 2.13 to 2.26 Å in the perfect crystal. In the search for starts, another spin was too close to this closed shell to tell which is lower.", "r²SCAN": -1.74, "HSE06": -2.07, "PBEsol": -1.49}, {"member": "W_Hf–v_O(-2)", "note": "The W has 5 O at 2.04 to 2.36 Å and 1 Zr at 2.70 Å. The empty site of O is of kind 4 of 4, which has 2 Zr at 2.04 to 2.16 Å and 1 Hf at 2.13 Å in the perfect crystal.", "r²SCAN": -5.38, "HSE06": -6.01, "PBEsol": -4.78}, {"member": "W_Hf–v_Zr(-2)", "note": "The W has 7 O at 1.78 to 2.58 Å.", "r²SCAN": -0.77, "HSE06": -0.79, "PBEsol": -0.77}, {"member": "W_Hf–v_Zr(0)", "note": "The W has 7 O at 1.77 to 2.21 Å.", "r²SCAN": -0.46, "HSE06": -0.48, "PBEsol": -0.45}], "agreement": {"margin": 0.1, "all methods": {"on_each_member's_sign": {"agree": 21, "disagree": 0, "too_close_to_tell": 1}, "on_each_pair's_order": {"agree": 185, "disagree": 0, "too_close_to_tell": 46}}, "HSE06 against r²SCAN": {"on_each_member's_sign": {"agree": 21, "disagree": 0, "too_close_to_tell": 1}, "on_each_pair's_order": {"agree": 187, "disagree": 0, "too_close_to_tell": 44}, "mean_difference": -0.11, "mean_absolute_difference_as_percent_of_the_mean_size": 10.9, "mean_absolute_difference_in_changes_between_members_as_percent_of_their_mean_size": 12.7}, "PBEsol against r²SCAN": {"on_each_member's_sign": {"agree": 21, "disagree": 0, "too_close_to_tell": 1}, "on_each_pair's_order": {"agree": 187, "disagree": 0, "too_close_to_tell": 44}, "mean_difference": 0.0859, "mean_absolute_difference_as_percent_of_the_mean_size": 8.5, "mean_absolute_difference_in_changes_between_members_as_percent_of_their_mean_size": 10.7}}}]}